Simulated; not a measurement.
{"step": "Ti(CH3)Cl3* → Ti(CH2)Cl3* + H*", "face": "γ-TiAl(110)", "method": "r²SCAN+rVV10 single points in two plane-wave PAW programs, our DFT code and VASP 6.6.1 (at 600 eV, mostly on its GW or hard potentials, with real-space projectors and from a rough start in RPBE), on a saddle and the minima on its two sides, as rev-vdW-DF2 made them from a learned potential's path. They share the slab of 84 atoms, the k-mesh and the smearing. Both values are without spin, so that they can be compared. rev-vdW-DF2 found no moment at the saddle, though r²SCAN may have a lower, magnetic state. The minima needn't be the lowest states of the reactants and products, and a star marks what is adsorbed. This tests the programs, and says nothing of the functional's own error.", "bonded": {"before": "Ti to 4 Al and 1 Ti; C to 1 Al; Cl to 1 Al (×3)", "top": "Ti to 4 Al and 1 Ti; C to 1 Al; H to 2 Al; Cl to 1 Al (×3)", "after": "Ti to 4 Al and 1 Ti; C to 1 Al; H to 2 Al and 1 Ti; Cl to 1 Al (×3)"}, "top_above_the_minimum_before_it_eV": {"our DFT code": 1.469, "VASP": 1.458, "difference": "0.011 eV, 0.8% of their mean size"}, "top_above_the_minimum_after_it_eV": {"our DFT code": 0.83, "VASP": 0.827, "difference": "0.003 eV, 0.4% of their mean size"}, "run_times": ["r²SCAN+rVV10 single point on a slab in our DFT code, with a search for lower electronic states, 3 runs (92 atoms): 147 to 649 s each on 16 vCPUs (AMD EPYC, Intel Xeon)."]}